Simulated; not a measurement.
{"formula": "Ca2TiO4", "space_group": "Pnma", "property": "Raman spectrum", "method": {"name": "harmonic modes at Γ, from force constants, Born charges and Raman tensors by perturbation theory in r²SCAN, with Placzek's formula for a powder's areas at 532 nm and 300 K, off resonance", "program": "The DFT code, with our own scripts for the modes, their symmetries and their areas", "known_error": "In our tests on 40 insulators, half of 110 measured Raman lines were met within 1.4%, and nine in ten within 7%; the line of largest area was the one that is measured strongest in 8 of 10 crystals (whose spectra we took from memory), and no efficiency was set against a measured one."}, "notes": ["Strongest means of largest area. Widths aren't calculated, and a narrow line may stand taller.", "Only a few kinds of bond are examined in naming a mode's motion, so it may also stretch others.", "The remaining notes are on the crystal's structure and ground state.", "In a wide-gap oxide of Ti, V, Nb, Ta, Mo or W, the gap in r²SCAN is typically 0 to 15% below the measured edge of absorption, by our tests."], "values": {"lines_allowed_by_symmetry": 36, "strongest_line_cm-1": 750, "strongest_line_percent_of_area": 37, "strongest_line_efficiency_1e-9_per_cm_per_sr": 110, "total_efficiency_1e-9_per_cm_per_sr": 290, "lines": [{"frequency_cm-1": 115, "symmetry": "B3g", "area_percent_of_strongest": "<1", "kinetic_energy_and_motion": "Ca 51%, O 27%, Ti 22%"}, {"frequency_cm-1": 130, "symmetry": "Ag", "area_percent_of_strongest": 2, "kinetic_energy_and_motion": "Ca 45%, O 29%, Ti 25%"}, {"frequency_cm-1": 148, "symmetry": "B1g", "area_percent_of_strongest": "<1", "kinetic_energy_and_motion": "Ti 38%, Ca 34%, O 28%"}, {"frequency_cm-1": 155, "symmetry": "Ag", "area_percent_of_strongest": 5, "kinetic_energy_and_motion": "Ti 41%, O 30%, Ca 29%; shifts TiO₄ groups"}, {"frequency_cm-1": 159, "symmetry": "B2g", "area_percent_of_strongest": 1, "kinetic_energy_and_motion": "Ti 40%, Ca 34%, O 26%; shifts TiO₄ groups"}, {"frequency_cm-1": 185, "symmetry": "B2g", "area_percent_of_strongest": "<1", "kinetic_energy_and_motion": "Ca 36%, O 34%, Ti 30%; shifts TiO₄ groups"}, {"frequency_cm-1": 208, "symmetry": "B3g", "area_percent_of_strongest": "<1", "kinetic_energy_and_motion": "O 85%; turns TiO₄ groups"}, {"frequency_cm-1": 213, "symmetry": "B1g", "area_percent_of_strongest": 2, "kinetic_energy_and_motion": "Ca 40%, O 37%, Ti 22%"}, {"frequency_cm-1": 230, "symmetry": "B3g", "area_percent_of_strongest": 1, "kinetic_energy_and_motion": "Ca 46%, O 31%, Ti 23%"}, {"frequency_cm-1": 233, "symmetry": "Ag", "area_percent_of_strongest": 5, "kinetic_energy_and_motion": "Ca 54%, O 28%, Ti 19%"}, {"frequency_cm-1": 236, "symmetry": "B1g", "area_percent_of_strongest": 1, "kinetic_energy_and_motion": "O 86%; turns TiO₄ groups"}, {"frequency_cm-1": 242, "symmetry": "B2g", "area_percent_of_strongest": 4, "kinetic_energy_and_motion": "Ca 37%, O 36%, Ti 27%; shifts TiO₄ groups"}, {"frequency_cm-1": 253, "symmetry": "Ag", "area_percent_of_strongest": 15, "kinetic_energy_and_motion": "Ca 58%, O 26%, Ti 16%"}, {"frequency_cm-1": 259, "symmetry": "B2g", "area_percent_of_strongest": 2, "kinetic_energy_and_motion": "Ca 63%, O 22%"}, {"frequency_cm-1": 286, "symmetry": "Ag", "area_percent_of_strongest": 1, "kinetic_energy_and_motion": "O 96%; turns TiO₄ groups"}, {"frequency_cm-1": 298, "symmetry": "B2g", "area_percent_of_strongest": 18, "kinetic_energy_and_motion": "O 96%; turns TiO₄ groups"}, {"frequency_cm-1": 309, "symmetry": "B1g", "area_percent_of_strongest": 5, "kinetic_energy_and_motion": "O 91%; turns TiO₄ groups"}, {"frequency_cm-1": 311, "symmetry": "B3g", "area_percent_of_strongest": 10, "kinetic_energy_and_motion": "O 98%; turns TiO₄ groups"}, {"frequency_cm-1": 334, "symmetry": "B1g", "area_percent_of_strongest": 10, "kinetic_energy_and_motion": "O 98%; bends TiO₄ groups"}, {"frequency_cm-1": 341, "symmetry": "B3g", "area_percent_of_strongest": 26, "kinetic_energy_and_motion": "O 98%; bends TiO₄ groups"}, {"frequency_cm-1": 346, "symmetry": "Ag", "area_percent_of_strongest": 16, "kinetic_energy_and_motion": "O 88%; bends TiO₄ groups"}, {"frequency_cm-1": 357, "symmetry": "B2g", "area_percent_of_strongest": 16, "kinetic_energy_and_motion": "O 90%; bends TiO₄ groups"}, {"frequency_cm-1": 383, "symmetry": "Ag", "area_percent_of_strongest": 4, "kinetic_energy_and_motion": "O 89%; bends TiO₄ groups"}, {"frequency_cm-1": 428, "symmetry": "B1g", "area_percent_of_strongest": "<1", "kinetic_energy_and_motion": "O 95%; bends TiO₄ groups"}, {"frequency_cm-1": 432, "symmetry": "B2g", "area_percent_of_strongest": 7, "kinetic_energy_and_motion": "O 87%; bends TiO₄ groups"}, {"frequency_cm-1": 440, "symmetry": "B3g", "area_percent_of_strongest": 8, "kinetic_energy_and_motion": "O 95%; bends TiO₄ groups"}, {"frequency_cm-1": 465, "symmetry": "Ag", "area_percent_of_strongest": 4, "kinetic_energy_and_motion": "O 84%, Ti 15%; bends TiO₄ groups"}, {"frequency_cm-1": 494, "symmetry": "B2g", "area_percent_of_strongest": 1, "kinetic_energy_and_motion": "O 77%, Ti 16%; bends TiO₄ groups"}, {"frequency_cm-1": 665, "symmetry": "Ag", "area_percent_of_strongest": 2, "kinetic_energy_and_motion": "O 67%, Ti 33%; stretches Ti–O antisymmetrically"}, {"frequency_cm-1": 678, "symmetry": "B2g", "area_percent_of_strongest": "<1", "kinetic_energy_and_motion": "O 67%, Ti 32%; stretches Ti–O antisymmetrically"}, {"frequency_cm-1": 682, "symmetry": "B3g", "area_percent_of_strongest": "<1", "kinetic_energy_and_motion": "O 65%, Ti 35%; stretches Ti–O antisymmetrically"}, {"frequency_cm-1": 691, "symmetry": "Ag", "area_percent_of_strongest": 3, "kinetic_energy_and_motion": "O 67%, Ti 33%; stretches Ti–O antisymmetrically"}, {"frequency_cm-1": 700, "symmetry": "B2g", "area_percent_of_strongest": "<1", "kinetic_energy_and_motion": "O 72%, Ti 28%; stretches Ti–O antisymmetrically"}, {"frequency_cm-1": 713, "symmetry": "B1g", "area_percent_of_strongest": 3, "kinetic_energy_and_motion": "O 64%, Ti 35%; stretches Ti–O antisymmetrically"}, {"frequency_cm-1": 750, "symmetry": "Ag", "area_percent_of_strongest": 100, "kinetic_energy_and_motion": "O 96%; stretches Ti–O symmetrically"}, {"frequency_cm-1": 766, "symmetry": "B2g", "area_percent_of_strongest": "<1", "kinetic_energy_and_motion": "O 92%; stretches Ti–O"}], "optical_modes_by_where_symmetry_allows_them": {"Raman": "11Ag + 7B1g + 11B2g + 7B3g", "infrared": "13B1u + 9B2u + 13B3u", "neither Raman nor infrared": "10Au"}, "mean_electronic_permittivity": 3.26}, "structure": {"cell": {"a": 11.356, "b": 6.754, "c": 5.39}, "sites": [["Ca", "4a", 0, 0, 0], ["Ca", "4c", 0.2223, 0.25, 0.4929], ["Ti", "4c", 0.4038, 0.25, 0.9351], ["O", "4c", 0.0479, 0.25, 0.7152], ["O", "4c", 0.4071, 0.25, 0.2755], ["O", "8d", 0.1633, 0.5397, 0.2802]], "relaxed_in": "r²SCAN", "starting_structure": "a guess, made by putting other elements into another crystal's structure, and relaxing or resizing it with learned potentials"}, "ground_state": {"method": "r²SCAN", "program": "dft", "energy_above_hull_meV_per_atom": 0, "magnetic_order": "none"}, "notes_on_the_results": {"notes": ["In the vibration at 750 cm⁻¹, with the largest move of an atom taken as 0.1 Å, the first-order changes of length include +0.04 to +0.11 Å for Ti–O (1.82 to 1.83 Å long) and −0.06 to 0.00 Å for Ca–O (2.31 to 2.47 Å long, and changing most at 2.36).", "For the three strongest lines, the sites with at least 15% of the kinetic energy are: O3 (63%) and O1 (21%) in the Ag line at 750 cm⁻¹; O3 (70%) and O2 (27%) in the B3g line at 341 cm⁻¹; O3 (47%) and O2 (43%) in the B2g line at 298 cm⁻¹. An element's sites are numbered in the structure's order.", "A separate calculation of its harmonic spectrum, by frozen waves, found no imaginary mode at its own wavevectors."]}, "run_times": {"this_property": ["r²SCAN DFPT Γ-point phonons, permittivity and Born charges with their ground state (28 atoms, 24 k-points, further k-points of its own for the field's response): 58 s on 16 vCPUs (AMD EPYC).", "r²SCAN DFPT Raman tensors and χ⁽²⁾ with their ground state (28 atoms, 18 k-points, 24-point k-mesh for the density and further k-points of its own for the field's response): 77 s on 16 vCPUs (Intel Xeon).", "Together these used 36 vCPU-minutes."]}}